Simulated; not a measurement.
{"formula": "Ba6Ga5O", "space_group": "R-3c", "property": "magnetic ground state among collinear orders", "method": {"name": "r²SCAN", "program": "dft", "known_error": "On metals with no moment on V to Ni or in an f shell in our tests, it told rightly whether a magnet has a net moment or is an antiferromagnet in 4 of 7, gave moments to 7 of 18 that have no magnetic order, and made weak magnets' moments several times too large. Its competing phases and elements may have used one too. Put on one zero, their energies agreed within 0.13 meV per atom in nine of ten, but about one magnetic run in fifty ended in another state."}, "caution": "Some of these results are doubtful; see the notes after them.", "structure": {"cell": {"a": 7.883, "c": 41.599}, "sites": [["Ba", "36f", 0.0068, 0.4371, 0.2035], ["Ga", "12c", 0, 0, 0.1969], ["Ga", "18e", 0.7999, 0, 0.25], ["O", "6b", 0, 0, 0]], "relaxed_in": "r²SCAN", "starting_structure": "a guess, made by putting other elements into another crystal's structure, and relaxing or resizing it with learned potentials"}, "values": {"magnetic_order": "ferromagnetic", "kind_of_order_is_decided_in_this_method": false, "net_moment_μB_per_formula_unit": 0.93, "magnetisation_T": 0.029, "spin_polarisation_at_fermi_level_percent": -12, "list_of_orders": [{"order": "parallel spins", "energy_meV_per_magnetic_atom": 0}, {"order": "no moments", "energy_meV_per_magnetic_atom": 2.6}]}, "ground_state": {"method": "r²SCAN", "program": "dft", "energy_above_hull_meV_per_atom": 0}, "notes_on_the_results": {"notes": ["By their coarse meshes of k-points, the list's energies can be several meV off.", "The polarisation is averaged over about 0.1 eV, and is negative since it favours the minority spin.", "The magnetic order is undecided, since no order with opposed spins was tried. The values are for parallel spins. The moment lies between the atoms. DFT often gives a metal weak moments that the real one lacks, so this one's may not be real.", "This is the lowest state found from two collinear starts. The list's distances and energies, per magnetic atom, are from rougher runs with fewer k-points, on the structure relaxed from parallel spins. With the two compared states relaxed and with the full k-points, the best other state lies 3.3 meV per magnetic atom higher. Most of the moment lies outside the spheres of the atoms that count as magnetic, so these energies aren't couplings between those atoms' spins. The atoms that count as magnetic here are all of the Ba and 2/5 of the Ga."]}}